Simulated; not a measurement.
{"material": "P6₃/mmc MoSe₂(0001) on Fd-3m Ge(100)", "family": "junctions of semiconductors and insulators", "design": {"substrate": "Ge", "film": "MoSe2", "fit": 1}, "method": "One abrupt interface between two stoichiometric slabs in vacuum, at 0 K, with the film strained to the substrate. Indices are on the axes of each space group's standard setting. Each crystal was relaxed beforehand in r²SCAN+rVV10 in VASP. The learned potential PET-MAD ranked its faces and endings, and with D3 chose the arrangement, and but for magnetic metals and some other magnets set the film's thinning and inner displacements and each slab's far face, which DFT holds as they are. r²SCAN+rVV10 in our DFT code (PAW, 480 eV, dipole correction) relaxed up to 6 Å on each side of the interface, and the same atoms of each slab alone, for up to three pairs of endings. The values are those of the pair with the highest work of separation less the cost of its two cuts, which is the potential's less what the bare slabs gain in DFT. Band edges are those of the unstrained bulk crystals in HSE06, plus any spin–orbit shift from r²SCAN in VASP, lined up by the atoms' potentials in each slab's middle, and followed to the interface along any field there.", "check_against_measurements": {"summary": "The valence offsets were compared with published measurements on 103 pairs, whatever face was measured, and the conduction offsets on 40, many of them derived from measured gaps. They were 0.91 and 0.93 eV off (root mean square). Half of the valence offsets were within 0.38 eV, but 19 missed by over 1 eV, and the worst by 3.9 eV. Sorted afterwards, those with a face that is said to be made neutral by a partly filled plane, or with a warning of a field, did no better than predicting no change, and those with a gap of over 6 eV were about 1.2 eV off. The work and the dipole are unchecked. About a fifth of the library was added after this comparison: most of its magnets, ordered alloys and semimetals, every crystal of over 24 atoms, and those with Pr, Nd or a noble gas.", "properties": {"valence offset": {"bar": "missed, with a mean error in a change of 0.92 eV, against a bar of 0.35 and 1.76 for predicting no change", "least_change_taken_as_resolved": "0.95 eV"}, "conduction offset": {"bar": "missed, with a mean error in a change of 0.70 eV, against a bar of 0.35 and 1.42 for predicting no change", "least_change_taken_as_resolved": "0.95 eV"}}}, "known_limit": "Our DFT code often warns that a k-mesh, which is shifted off Γ, lacks the crystal's symmetry. For 107 bulk crystals with that warning, the HSE06 gaps were within 0.1 eV of VASP's. Its effect on the slabs is untested.", "warnings": ["Nothing tests how far the two crystals would react in time, or whether this interface could be grown. Other faces, endings or oxygen contents can give very different values."], "substrate": {"formula": "Ge", "space_group": "Fd-3m", "lattice_lengths_A": [5.658, 5.658, 5.658], "face": "(100)", "cells_in_the_ending": 1, "outer_planes_before_relaxing": "Ge, Ge at 1.4 Å, Ge at 2.8 Å", "hse06_gap_eV": 0.67, "r2scan_rvv10_gap_without_spin_orbit_coupling_eV": 0.44, "spin_orbit_coupling_included": true, "bare_ionisation_energy_eV": 4.41, "bare_electron_affinity_eV": 3.74}, "film": {"formula": "MoSe2", "space_group": "P6_3/mmc", "lattice_lengths_A": [3.31, 3.31, 13.126], "face": "(0001)", "cells_in_the_ending": 1, "outer_planes_before_relaxing": "Se, Mo at 1.7 Å", "on_the_relaxed_bare_face": "each element's outermost atom lies at a depth of 0.0 Å for Se and 1.6 Å for Mo", "note": "The lattice lengths are the unstrained crystal's, and the bare levels the strained film's.", "hse06_gap_eV": 1.4, "r2scan_rvv10_gap_without_spin_orbit_coupling_eV": 1.0, "spin_orbit_coupling_included": true, "bare_ionisation_energy_eV": 5.42, "bare_electron_affinity_eV": 4.02}, "fit": "5 cells of MoSe₂(0001) on 3 of Ge(100), with [1-100] along [001], in 48.0 Å² and 114 atoms; the film is strained by +2.6% and −1.3% in the plane and +0.0% along its normal", "values": {"valence_offset_eV": -0.95, "conduction_offset_eV": -0.22, "work_of_separation_J_per_m2": 0.47, "shortest_distance_across_A": 2.76, "interface_dipole_eV": 0.07, "alignment": "staggered (type II), with the lower conduction edge in MoSe₂ and the higher valence edge in Ge"}, "standard_errors": {}, "definitions": {"valence_offset_eV": "The film's valence edge less the substrate's.", "conduction_offset_eV": "The film's conduction edge less the substrate's.", "work_of_separation_J_per_m2": "The energy to part the interface into two relaxed slabs, with the film still strained.", "shortest_distance_across_A": "The shortest distance between an atom of the substrate and one of the film.", "interface_dipole_eV": "How far joining raises the film's levels against the substrate's, from where a common vacuum level puts them."}, "search": ["the learned potential PET-MAD, with D3's dispersion, relaxed 32 placings, and has a work of separation of 0.54 J/m² for this one", "Ge ends, before relaxing and in one cell of its face, in Ge, Ge at 1.4 Å, Ge at 2.8 Å", "MoSe₂ ends, before relaxing and in one cell of its face, in Se, Mo at 1.7 Å", "the far face of Ge, away from the interface, is capped with hydrogen, which the count of atoms includes"], "other_endings": [], "bonding": "shortest distance across 2.76 Å (Se–Ge, the film's atom first); contacts within 1.17 times their covalent radii and 0.7 Å of both atoms' shortest: Se–Ge 2.1 per nm² at 2.76 Å", "structure": {"cell_A": [[4.001, 4.001, 0.0], [-8.002, 4.001, 0.0], [0.0, 0.0, 61.44]], "symbols": "Ge Ge Ge Ge Ge Ge Ge Ge Ge Ge Ge Ge Ge Ge Ge Ge H H Ge Ge Ge Ge Ge Ge Ge Ge Ge Ge Ge Ge Ge Ge Ge Ge H H Ge Ge Ge Ge Ge Ge Ge Ge Ge Ge Ge Ge Ge Ge Ge Ge H H Se Mo Se Se Mo Se Se Mo Se Se Mo Se Se Mo Se Se Mo Se Se Mo Se Se Mo Se Se Mo Se Se Mo Se Se Mo Se Se Mo Se Se Mo Se Se Mo Se Se Mo Se Se Mo Se Se Mo Se Se Mo Se Se Mo Se Se Mo Se", "substrate_atoms": 54, "positions_from_the_learned_potential_A": [[-4.0, 6.01, 7.88], [-4.0, 4.01, 9.26], [-2.0, 4.01, 10.67], [-2.0, 6.01, 12.09], [-4.0, 6.0, 13.51], [-4.0, 8.0, 14.92], [-6.0, 4.0, 16.34], [-2.0, 6.0, 17.75], [-4.0, 6.0, 19.17], [-4.0, 4.0, 20.58], [-2.0, 4.0, 21.99], [-2.0, 6.0, 23.41], [-4.0, 6.04, 24.83], [-4.03, 4.06, 26.26], [-2.0, 4.06, 27.69], [-1.38, 6.05, 29.05], [-2.81, 6.02, 6.94], [-5.19, 6.01, 6.94], [0.01, 2.01, 7.88], [0.0, 0.01, 9.26], [-6.0, 4.01, 10.67], [2.0, 2.0, 12.09], [0.0, 2.0, 13.51], [0.0, 4.0, 14.92], [2.0, 4.0, 16.34], [-6.0, 6.0, 17.75], [0.0, 2.0, 19.17], [0.0, 0.0, 20.58], [-6.0, 4.0, 21.99], [-6.0, 6.0, 23.41], [-0.0, 1.95, 24.8], [-0.02, 0.01, 26.31], [-6.01, 4.08, 27.75], [-5.29, 6.03, 29.1], [1.19, 2.02, 6.94], [-1.19, 2.01, 6.94], [-4.0, 2.01, 7.88], [0.0, 4.01, 9.26], [2.0, 4.01, 10.67], [-2.0, 2.0, 12.09], [-0.0, 6.0, 13.51], [-4.0, 4.0, 14.92], [-2.0, 4.0, 16.34], [-2.0, 2.0, 17.75], [-4.0, 2.0, 19.17], [-0.0, 4.0, 20.58], [2.0, 4.0, 21.99], [-2.0, 2.0, 23.41], [-0.0, 6.0, 24.86], [-0.03, 3.92, 26.22], [1.93, 3.92, 27.69], [-2.78, 2.0, 28.81], [-2.81, 2.02, 6.94], [-1.19, 6.01, 6.94], [-3.61, 1.93, 54.5], [-1.76, 1.39, 52.85], [-3.62, 1.93, 51.21], [-1.75, 1.38, 47.91], [-3.61, 1.93, 46.26], [-1.75, 1.38, 44.61], [-3.61, 1.93, 41.35], [-1.76, 1.38, 39.7], [-3.61, 1.93, 38.04], [-1.75, 1.39, 34.8], [-3.62, 1.94, 33.16], [-1.78, 1.42, 31.5], [-6.01, 4.33, 54.5], [-4.16, 3.79, 52.85], [-6.02, 4.33, 51.21], [-4.15, 3.78, 47.91], [-6.01, 4.33, 46.26], [-4.15, 3.78, 44.61], [-6.02, 4.33, 41.35], [-4.16, 3.78, 39.7], [-6.01, 4.33, 38.04], [-4.16, 3.8, 34.82], [-6.01, 4.34, 33.16], [-4.15, 3.8, 31.52], [-2.81, 5.13, 54.5], [-0.96, 4.59, 52.85], [-2.82, 5.13, 51.21], [-0.95, 4.58, 47.91], [-2.81, 5.13, 46.26], [-0.95, 4.58, 44.61], [-2.81, 5.13, 41.35], [-0.96, 4.58, 39.7], [-2.81, 5.13, 38.04], [-0.96, 4.58, 34.81], [-2.82, 5.15, 33.17], [-0.97, 4.6, 31.55], [-0.41, 2.73, 54.5], [1.44, 2.19, 52.85], [-0.41, 2.73, 51.21], [1.45, 2.18, 47.91], [-0.41, 2.73, 46.26], [1.45, 2.18, 44.61], [-0.41, 2.73, 41.35], [1.44, 2.18, 39.7], [-0.41, 2.73, 38.04], [1.44, 2.2, 34.8], [-0.42, 2.73, 33.16], [1.46, 2.18, 31.5], [2.79, 3.53, 54.5], [-3.36, 6.99, 52.85], [2.79, 3.53, 51.21], [-3.35, 6.98, 47.91], [2.79, 3.53, 46.26], [-3.35, 6.98, 44.61], [2.79, 3.53, 41.35], [-3.36, 6.99, 39.7], [2.79, 3.53, 38.04], [-3.37, 7.01, 34.81], [2.79, 3.54, 33.14], [-3.33, 6.99, 31.52]], "relaxed_positions_A": [[-4.0, 6.01, 7.88], [-4.0, 4.01, 9.26], [-2.0, 4.01, 10.67], [-2.0, 6.01, 12.09], [-4.0, 6.0, 13.51], [-4.0, 8.0, 14.92], [-6.0, 4.0, 16.34], [-2.0, 6.0, 17.75], [-4.0, 6.0, 19.17], [-4.0, 4.0, 20.58], [-2.0, 4.0, 21.99], [-2.0, 6.0, 23.41], [-3.99, 6.04, 24.82], [-4.02, 4.05, 26.24], [-1.99, 4.08, 27.68], [-1.42, 6.06, 29.09], [-2.81, 6.02, 6.94], [-5.19, 6.01, 6.94], [0.01, 2.01, 7.88], [0.0, 0.01, 9.26], [-6.0, 4.01, 10.67], [2.0, 2.0, 12.09], [0.0, 2.0, 13.51], [0.0, 4.0, 14.92], [2.0, 4.0, 16.34], [-6.0, 6.0, 17.75], [0.0, 2.0, 19.17], [0.0, 0.0, 20.58], [-6.0, 4.0, 21.99], [-6.0, 6.0, 23.41], [0.0, 1.96, 24.8], [-0.01, 0.01, 26.28], [-6.01, 4.06, 27.71], [-5.28, 6.02, 29.03], [1.19, 2.02, 6.94], [-1.19, 2.01, 6.94], [-4.0, 2.01, 7.88], [0.0, 4.01, 9.26], [2.0, 4.01, 10.67], [-2.0, 2.0, 12.09], [0.0, 6.0, 13.51], [-4.0, 4.0, 14.92], [-2.0, 4.0, 16.34], [-2.0, 2.0, 17.75], [-4.0, 2.0, 19.17], [0.0, 4.0, 20.58], [2.0, 4.0, 21.99], [-2.0, 2.0, 23.41], [-0.01, 6.0, 24.85], [-0.04, 3.93, 26.21], [1.94, 3.94, 27.67], [-2.81, 2.0, 28.73], [-2.81, 2.02, 6.94], [-1.19, 6.01, 6.94], [-3.6, 1.95, 54.49], [-1.75, 1.41, 52.84], [-3.6, 1.95, 51.2], [-1.74, 1.4, 47.9], [-3.6, 1.95, 46.25], [-1.74, 1.4, 44.59], [-3.6, 1.95, 41.34], [-1.75, 1.41, 39.69], [-3.6, 1.95, 38.03], [-1.77, 1.37, 34.79], [-3.62, 1.93, 33.14], [-1.78, 1.42, 31.47], [-6.0, 4.35, 54.49], [-4.15, 3.81, 52.84], [-6.0, 4.35, 51.2], [-4.14, 3.8, 47.9], [-6.0, 4.35, 46.25], [-4.14, 3.8, 44.59], [-6.0, 4.35, 41.34], [-4.15, 3.81, 39.69], [-6.0, 4.35, 38.03], [-4.16, 3.78, 34.8], [-6.01, 4.31, 33.14], [-4.16, 3.78, 31.5], [-2.8, 5.15, 54.49], [-0.95, 4.61, 52.84], [-2.8, 5.15, 51.2], [-0.94, 4.6, 47.9], [-2.8, 5.15, 46.25], [-0.94, 4.61, 44.59], [-2.8, 5.15, 41.34], [-0.94, 4.61, 39.69], [-2.8, 5.15, 38.03], [-0.96, 4.58, 34.8], [-2.82, 5.14, 33.15], [-0.97, 4.58, 31.51], [-0.4, 2.75, 54.49], [1.45, 2.21, 52.84], [-0.4, 2.75, 51.2], [1.46, 2.2, 47.9], [-0.4, 2.75, 46.25], [1.46, 2.2, 44.59], [-0.4, 2.75, 41.34], [1.46, 2.21, 39.69], [-0.4, 2.75, 38.03], [1.45, 2.19, 34.77], [-0.43, 2.72, 33.15], [1.46, 2.17, 31.48], [2.8, 3.55, 54.49], [-3.35, 7.01, 52.84], [2.8, 3.55, 51.2], [-3.34, 7.01, 47.9], [2.8, 3.55, 46.25], [-3.34, 7.01, 44.59], [2.8, 3.55, 41.34], [-3.35, 7.01, 39.69], [2.8, 3.55, 38.03], [-3.37, 7.0, 34.79], [2.8, 3.54, 33.12], [-3.34, 6.98, 31.48]], "largest_force_eV_per_A": 0.03}, "run_times": ["structure search with the learned potential PET-MAD and D3 (114 atoms): 136 s on 16 vCPUs (Intel Xeon).", "r²SCAN+rVV10 potentials and edges of a bulk crystal in our DFT code, 2 runs (2 to 6 atoms): 3 to 5 s each on 16 vCPUs (AMD EPYC).", "HSE06 band edges of a bulk crystal in our DFT code, 2 runs (2 to 6 atoms): 4 to 9 s each on 16 vCPUs (AMD EPYC).", "r²SCAN+rVV10 relaxation of a slab in our DFT code, 3 runs (54 to 114 atoms): 45 to 260 s each on 16 vCPUs (AMD EPYC).", "r²SCAN+rVV10 single point of a slab in our DFT code, 3 runs (54 to 114 atoms): 32 to 198 s each on 16 vCPUs (AMD EPYC)."]}